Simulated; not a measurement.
{"property": "structure and energy of a dislocation's core", "host": "BAs", "host_structure": "zinc-blende", "dislocation": "30° Shockley partial", "burgers_vector": "1/6⟨112⟩, 1.95 Å long", "line": "⟨110⟩", "glide_plane": "{111}", "form": "shuffle set, without the glide set's core column", "series": "The 30° Shockley partial by host and by form, and the dislocations of BAs.", "cell": "A periodic cell of 284 atoms, 6.8 Å long along the line, has two straight dislocations of opposite sign, joined by a ribbon of intrinsic stacking fault. Each lies 16 Å from the nearest other, and the cell was strained to cancel its mean stress, except along the line. The two cores are chemically unlike, and can carry opposite charges, which shifts each one's electrostatic potential.", "method": "Plane-wave PAW DFT, at 0 K, with no vibrations or spin–orbit coupling. Every run has a cutoff of 330 eV (the middle of its fade, and below the program's default for many elements), with the DFT code's larger frozen core for As, and Gaussian smearing of 0.01 eV. r²SCAN relaxed the structures, at its own lattice. The values in HSE06 and a dielectric-dependent r²SCAN hybrid (10.7% exact exchange, which is 1/ε∞ in r²SCAN) are single points on those. Each supercell's energy follows the DFT code's search for lower electronic states, magnetic ones included. Forces are under 0.005 eV/Å on a 1×1×2 k-mesh that is shifted by a quarter step. The final energies and bands are on Γ-centred meshes, of 1×1×6 in r²SCAN, and 1×1×4 in HSE06 and the dielectric-dependent r²SCAN hybrid.", "search": "Classical potentials, fitted to other crystals of this sort or to this one, relaxed 693 starts from elasticity, some after heating. DFT relaxed 3 of their low or well-known forms. The learned potential PET-MAD then relaxed 320 random leaps from the lowest, and DFT relaxed 1 of its other forms. Only neutral, stoichiometric cells of this period were tried.", "definition": "Energies are for each Å of one dislocation, as the mean of the two. The excess is over the same atoms in the perfect crystal, and depends on this cell. The core's energy is that less the array's anisotropic elastic energy and the fault's, such that a lone dipole of width d along x has 2 E_core + 2 K ln(d/b) + γd. So it depends on the choice of b as the core's radius. The excess volume is the cell's over the crystal's for the same atoms, at the crystal's length along the line. It includes the change that would cancel the relaxation's leftover stress, by linear elasticity. Forms are compared by the core's energy, with r²SCAN's elastic and fault energies in every method.", "known_errors": "This kind of calculation missed its check against measurements. Only 4 of 11 HSE06 level depths were within a factor of 1.5 (median error 61%), and those of partials in CdTe, ZnSe and GaN, which charge each other in these cells, were 680–850% too deep. r²SCAN matched 9 of 11 imaged forms, no better than guessing, missing AlN's edge and GaN's mixed core. Two spacings in CdTe were 1% and 11% too wide. Energies and bond lengths are unchecked. For the lowest forms of 12 partials and Lomer dislocations, a cell with 1.8 times the atoms changed the core's energy by 0.005 eV/Å (2%) on average, and the array's HSE06 gap by 0.05 eV (5%). Split and metallic cores can change several times as much. In 19 random cases, twice as many leaps from another seed found a lower form twice, by up to 0.015 eV/Å (4%), and once missed the first search's, by 0.07 eV/Å (12%). In 58 tests of r²SCAN, PBEsol and RPBE on small cells, these settings gave forces within 0.5% of those at 600 eV with the default cores.", "excess_energy_eV_per_ang": {"r²SCAN": 1.307, "HSE06": 1.382, "dielectric-dependent r²SCAN hybrid": 1.368}, "in_r²SCAN": {"core_energy_eV_per_ang": 0.823, "elastic_energy_eV_per_ang": 0.449, "prefactor_K_eV_per_ang": 0.262, "fault_energy_mJ_per_m2": 59, "excess_volume_ang3_per_ang": 3.3, "crystal": {"lattice_ang": {"a": 4.785}, "stiffness_GPa": {"C11": 289, "C12": 66, "C44": 157}}}, "forms": {"energy_over_r²SCAN's_lowest_form_eV_per_ang": {"glide set, with its core atoms paired along the line": {"r²SCAN": 0.0, "HSE06": 0.0, "dielectric-dependent r²SCAN hybrid": 0.0}, "shuffle set, without the glide set's core column": {"r²SCAN": 0.624, "HSE06": 0.688, "dielectric-dependent r²SCAN hybrid": 0.66}}, "agreement": "No method puts another form more than 0.005 eV/Å below r²SCAN's lowest.", "caution": "Some of these results are doubtful; see the notes after them.", "starts_that_gave_no_form_of_their_own": {"glide set, unreconstructed": "It became like the form: glide set, with its core atoms paired along the line."}, "notes_on_the_results": {"caution": ["The forms' two cores ended from 16 to 19 Å apart along x. The elastic term makes up for that only roughly: one 60° core of Si differed by 0.06 eV/Å (18%) between 17 and 21 Å."]}}, "Kohn_Sham_levels": {"about": "In eV above the perfect crystal's valence edge, as the potential at the atoms farthest from the cores places it, and at the mesh's k-points. Each lowest_empty_level includes any fall that r²SCAN finds on a mesh with 3×3 points across the line, which catches valleys away from Γ. They include the shifts from the array's strain and its fault. Where has_gap is false, bands overlap or are partly filled. bands has up to four filled and four empty ones that reach into the gap (in a magnetic cell each is one spin's), each as its lowest and highest level, its filling, and at its end nearest mid-gap its shares within 2.3 bonds of the As core and the B core (where an even spread gives 0.11).", "r²SCAN": {"crystal's_gap": 1.4, "highest_filled_level": 0.25, "lowest_empty_level": 0.44, "has_gap": true, "sum_of_the_moments'_sizes_muB": 2.08}, "HSE06": {"crystal's_gap": 1.84, "highest_filled_level": 0.26, "lowest_empty_level": 0.83, "has_gap": true, "sum_of_the_moments'_sizes_muB": 2.26, "bands": [[-0.16, 0.08, 1.0, 0.25, 0.02], [-0.16, 0.08, 1.0, 0.25, 0.02], [0.17, 0.26, 1.0, 0.69, 0.01], [0.17, 0.26, 1.0, 0.69, 0.01], [0.84, 0.97, 0.0, 0.82, 0.0], [0.84, 0.97, 0.0, 0.82, 0.0], [1.12, 1.2, 0.0, 0.77, 0.02], [1.12, 1.2, 0.0, 0.77, 0.02]]}, "dielectric-dependent r²SCAN hybrid": {"crystal's_gap": 1.9, "highest_filled_level": 0.18, "lowest_empty_level": 0.88, "has_gap": true, "sum_of_the_moments'_sizes_muB": 3.06}}, "structure_in_r²SCAN": {"about": "z is along the line, and y normal to {111}. The atoms nearest to a core are given as element, x, y and z in Å from its middle, and Löwdin charge in e (less the cell's mean). Atoms count as bonded within 1.2 times the crystal's bond, and like ones that share no unlike neighbour within 1.22 times their covalent radii's sum and 1.4 bonds (1.5 if both lack a neighbour). A core is named after the element of most of its oddly bonded atoms.", "cell_ang": [[18.07, -16.56, 0.89], [17.03, 16.56, -0.95], [0.0, 0.0, 6.77]], "As core": {"period_ang": 3.38, "in_6.77_ang_of_line": {"rings_of_3_4_5_or_7_atoms": {}, "atoms_without_their_four_usual_neighbours": {"As bonded to 3 B": 6}}, "shortest_and_longest_bonds_ang": {"B–As": [2.02, 2.14]}, "least_and_greatest_bond_angle_deg": [103, 117], "least_and_greatest_Voronoi_volume_percent_over_the_crystal's": [-3.9, 31.3], "atoms": ["As -1.60 -0.74 1.80 0.35", "As -1.60 -0.74 5.18 0.35", "As 1.68 -0.76 0.81 0.35", "As 1.68 -0.76 4.19 0.35", "As 0.02 1.96 4.69 0.39", "As 0.02 1.96 1.31 0.39", "B -2.62 -0.12 0.06 -0.57", "B -2.62 -0.12 3.44 -0.57", "B 2.69 -0.12 2.54 -0.58", "B 2.69 -0.12 5.92 -0.58", "B -0.91 2.65 3.04 -0.59", "B -0.91 2.65 6.42 -0.59", "B -1.46 -2.83 5.38 -0.55", "B -1.46 -2.83 2.00 -0.55", "B 1.57 -2.85 0.61 -0.56", "B 1.57 -2.85 3.99 -0.56", "B 1.93 2.67 4.51 -0.59", "B 1.93 2.67 1.13 -0.59", "As -2.82 1.94 6.61 0.60", "As -2.82 1.94 3.22 0.60", "As 2.86 1.95 2.77 0.60", "As 2.86 1.95 6.15 0.60", "As -0.44 -3.52 0.37 0.57", "As -0.44 -3.52 3.75 0.57"]}, "B core": {"period_ang": 3.38, "in_6.77_ang_of_line": {"rings_of_3_4_5_or_7_atoms": {}, "atoms_without_their_four_usual_neighbours": {"B bonded to 3 As": 6}}, "shortest_and_longest_bonds_ang": {"B–As": [2.01, 2.15]}, "least_and_greatest_bond_angle_deg": [102, 119], "least_and_greatest_Voronoi_volume_percent_over_the_crystal's": [-4.7, 28.8], "atoms": ["B 1.50 0.71 6.75 -0.45", "B 1.50 0.71 3.37 -0.45", "B -0.23 -1.94 0.41 -0.51", "B -0.23 -1.94 3.79 -0.51", "B -1.90 0.69 0.79 -0.46", "B -1.90 0.69 4.17 -0.46", "As 2.44 0.04 1.70 0.62", "As 2.44 0.04 5.08 0.62", "As 0.71 -2.59 5.45 0.62", "As 0.71 -2.59 2.07 0.62", "As -2.84 0.03 5.84 0.62", "As -2.84 0.03 2.45 0.62", "As 1.26 2.73 6.49 0.58", "As 1.26 2.73 3.11 0.58", "As -1.70 2.75 1.05 0.57", "As -1.70 2.75 4.43 0.57", "B 2.64 -1.99 5.27 -0.61", "B 2.64 -1.99 1.88 -0.61", "As -2.11 -2.67 0.56 0.63", "As -2.11 -2.67 3.94 0.63", "B 0.27 3.45 1.34 -0.55", "B 0.27 3.45 4.72 -0.55", "B -3.07 -2.01 5.67 -0.61", "B -3.07 -2.01 2.29 -0.61"]}}, "run_times": ["r²SCAN relaxations of a clean dipole's atoms and cell, in the DFT code, 3 runs (284 to 288 atoms): 790 to 10,176 s each on 8 vCPUs (AMD EPYC).", "r²SCAN band edges of a clean dipole, in the DFT code, 2 runs (284 atoms): 243 to 261 s each on 16 vCPUs (AMD EPYC).", "r²SCAN band edges of a clean dipole, in the DFT code (284 atoms): 83 s on one H200.", "r²SCAN single point of a clean dipole, with a search for lower electronic states, in the DFT code (284 atoms): 1,456 s on 16 vCPUs (AMD EPYC).", "HSE06 single point of a clean dipole, with a search for lower electronic states, in the DFT code (284 atoms): 39 s on one H200.", "dielectric-dependent r²SCAN hybrid single point of a clean dipole, with a search for lower electronic states, in the DFT code (284 atoms): 65 s on one H200.", "r²SCAN relaxations of the stacking fault alone, in the DFT code (12 atoms): 32 s on 8 vCPUs (AMD EPYC).", "a search for other forms of the cores, with the learned potential PET-MAD, 2 runs (284 to 288 atoms): 612 to 831 s each on 16 vCPUs (AMD EPYC).", "r²SCAN single point of the perfect supercell, with a search for lower electronic states, in the DFT code (288 atoms): 108 s on 16 vCPUs (AMD EPYC).", "HSE06 single point of the perfect supercell, with a search for lower electronic states, in the DFT code (288 atoms): 19 s on one H100.", "dielectric-dependent r²SCAN hybrid single point of the perfect supercell, with a search for lower electronic states, in the DFT code (288 atoms): 28 s on one H200."]}